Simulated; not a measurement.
{"formula": "Ba4ScRe2O12", "space_group": "R-3m", "property": "band gap", "method": {"name": "HSE06, without phonons or spin–orbit coupling", "program": "dft", "known_error": "We have no test on such magnets, and in our tests on 44 magnetic insulators of 3d metals HSE06 missed the measured gap by 0.7 eV on average."}, "notes": ["The least direct gap is taken within one spin.", "HSE06's band edges were sought on its k-mesh, at points where the ground state's bands lie at or near their edges, and where its own levels pointed to a narrower gap. So a place that symmetry doesn't fix is usually taken from those bands, and is only rough.", "HSE06 with spin–orbit coupling isn't set up here for magnets.", "Spin–orbit coupling, which is left out, may change this gap.", "An atomic sphere holds only a third to three quarters of a 4d or 5d ion's spin.", "Coordinates of k are in the reciprocal axes of the conventional cell.", "The remaining notes are on the crystal's structure and ground state.", "Without a U, r²SCAN can turn an insulating oxide or halide with moments into a metal.", "r²SCAN can give a metal moments that are too large, or that the real one lacks, and can choose the wrong order."], "caution": "Some of these results are doubtful; see the notes after them.", "structure": {"cell": {"a": 5.749, "c": 27.866}, "sites": [["Ba", "6c", 0, 0, 0.1326], ["Ba", "6c", 0, 0, 0.2904], ["Sc", "3a", 0, 0, 0], ["Re", "6c", 0, 0, 0.4198], ["O", "18h", 0.1567, 0.8433, 0.454], ["O", "18h", 0.1587, 0.8413, 0.6234]], "relaxed_in": "r²SCAN", "starting_structure": "a guess, made by putting other elements into another crystal's structure, and relaxing or resizing it with learned potentials"}, "values": {"band_gap_eV": 0.15, "gap_type": "indirect", "valence_top_at": "near k = (0.33, 0.33, 0.5)", "conduction_bottom_at": "zone-boundary point k = (0, 0, 1.5)", "least_direct_gap_eV": 0.21, "least_direct_gap_at": "zone-boundary point k = (0.5, 0, 0.5)", "band_gap_with_spin_orbit_eV": null, "sizes_of_the_largest_moments_within_atomic_spheres_μB": {"Re": 0.22}}, "ground_state": {"method": "r²SCAN", "program": "dft", "energy_above_hull_meV_per_atom": 0, "band_gap_eV": 0.0, "band_gap_with_spin_orbit_eV": 0.0, "magnetic_order": "ferromagnetic"}, "notes_on_the_results": {"notes": ["Both edges belong to the majority spin.", "HSE06 can hold up moments and open a false gap in a compound of a 4d or 5d metal that is really a metal, as many ruthenates and molybdates are.", "The remaining notes are on the crystal's structure and ground state.", "The Re ions lie on a symmetry axis and, by a rough count from the net moment, may have their d level partly filled. Uniform strains that split it led to no clearly lower state, but no run started from a Jahn–Teller distortion that alternates from ion to ion. So r²SCAN could have missed a gap that needs such a distortion, or an order of the orbitals or charges.", "The ground state's Fermi level lies about 0.2 eV above a gap of about 2.3 eV, with 1 electron between them for every 19 atoms.", "Spin–orbit coupling takes the ground state's density of states at the Fermi level from 0.25 to 0.31 per eV per atom."]}, "run_times": {"this_property": ["HSE06 single point with band energies, 3 runs (19 atoms, 64 k-points, spin-polarised): from 66 s (bands at 9 k-points) to 2.2 min (bands at 6 k-points) on 16 vCPUs, summing to 5.4 min.", "PBEsol+U single point (19 atoms, 16 k-points, spin-polarised): 10 s on 4 vCPUs (Intel Xeon).", "PBEsol+U search for the lowest filling of the orbitals (19 atoms, 16 k-points, spin-polarised, light settings): 6.8 min on 4 vCPUs (Intel Xeon).", "PBEsol+U single point (19 atoms, 16 k-points, spin-polarised): 10 s on 4 vCPUs (Intel Xeon).", "Together these used 1.9 vCPU-hours."]}}